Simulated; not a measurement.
{"material": "A monolayer of In₂S₃, of α-In₂Se₃'s type, with added electrons or holes", "series": ["A monolayer of In₂S₃, of α-In₂Se₃'s type: the density of added electrons changes"], "method": "Plane-wave PAW DFT in VASP, for free-standing layers, in r²SCAN+rVV10, PBEsol, PBEsol with spin–orbit coupling and LDA at 500 eV and 24×24 k-points. Each method's structures were relaxed with no field or carriers, and their atoms are held, so only the electrons respond. Electrons are added, or for a negative density taken away, with Fermi–Dirac fillings at 300 K and a truncated Coulomb interaction. So their field is the same on both sides, as between two distant, equal gates. A point is null where that field would pull the electrons out into the vacuum. Energies are the electrons' free energies. There is no magnetism, and spin–orbit coupling only where it's named, though it can decide which valleys the carriers fill. VASP's BRMIX warning comes at the first mixing, since the runs start from neutral atoms. At +1 and +3×10¹³ electrons/cm² the carriers can fill light pockets, so all but the energies are from 42×42 k-points. Each layer's type of structure is assumed, and it may never have been made in that form. The FFT grids are set by hand, so that compared runs share them, and VASP warns wherever one is under its accurate size.", "definitions": "The cell is hexagonal, with 5 atoms. In the polar form the planes are stacked as AbBcA from the bottom, so that the lower metal is fourfold and the upper one sixfold, and reversal swaps those. The polar shift is the middle anion's height over the metals' mean. A metal counts as sixfold if its second distance to that anion is under 1.38 times its first, unless both metals' are over 1.3 times and they have slid over 0.3 of the lattice constant from the stacking AbCaB. The top of the reversal is the highest point of the path by which every cell reverses at once, with the lattice held and with no field or carriers. The opposite polarity is the polar form's mirror image, with the opposite steps. The potential's step is the electrostatic potential in the vacuum above less that below, and so is positive where the dipole points up. With carriers, each side's sloping potential is carried on to the plane midway between the outermost atoms. Each list runs over the stated points.", "known_errors": ["The response to carriers wasn't checked against measurements in these layers.", "With the atoms held, the lattice's own response is missing."], "added_electrons_1e13_per_cm2": [-10, -3, -1, 0, 1, 3], "polar form": {"potential's_step_mV": {"r²SCAN+rVV10": [-1230.7, -1513.6, -1596.9, -1639.4, -1597.6, -1512.6], "PBEsol": [-1155.2, -1395.7, -1464.9, -1499.5, -1463.6, -1389.8], "PBEsol with spin–orbit coupling": [-1153.5, -1394.1, -1463.5, -1498.2, -1462.2, -1388.3], "LDA": [-1189.3, -1427.1, -1495.9, -1530.6, -1495.0, -1421.4]}, "Fermi_level_over_the_carriers'_band_edge_meV": {"r²SCAN+rVV10": [-22.0, 20.0, 52.0, null, 87.0, 246.0], "PBEsol": [-23.0, 20.0, 52.0, null, 92.0, 256.0], "PBEsol with spin–orbit coupling": [-24.0, 19.0, 52.0, null, 92.0, 256.0], "LDA": [-25.0, 19.0, 51.0, null, 95.0, 262.0]}}, "energies_meV_per_cell": {"the top of the reversal over the polar form": {"r²SCAN+rVV10": [44.43, 30.37, 26.48, 24.63, 26.16, 28.98], "PBEsol": [49.9, 35.51, 31.6, 29.75, 31.37, 34.54], "LDA": [44.61, 32.04, 28.78, 27.26, 28.65, 31.41]}}, "r²SCAN+rVV10_structure_of_the_polar_form": {"cell_A": [[3.3512, -1.9348, 0.0], [3.3512, 1.9348, 0.0], [0.0, 0.0, 21.0]], "fractional_positions": {"S": "0.0000 0.0000 0.3485; 0.3333 0.3333 0.5165; 0.0000 0.0000 0.6513", "In": "0.3333 0.3333 0.4031; 0.6667 0.6667 0.5941"}}, "run_times": ["r²SCAN+rVV10 relaxation in VASP, 4 runs (5 atoms): 77 to 680 s each on 8 vCPUs (AMD EPYC).", "r²SCAN+rVV10 relaxation in VASP, 6 runs (5 atoms): 385 to 965 s each on 16 vCPUs (AMD EPYC, Intel Xeon).", "r²SCAN+rVV10 elastic band in VASP, 5 runs (5 atoms): 431 to 1,926 s each on 32 vCPUs (AMD EPYC, Intel Xeon).", "r²SCAN+rVV10 single point with carriers in VASP, 14 runs (5 atoms): 95 to 695 s each on 32 vCPUs (AMD EPYC, Intel Xeon).", "PBEsol relaxation in VASP, 9 runs (5 atoms): 25 to 494 s each on 8 vCPUs (AMD EPYC, Intel Xeon).", "PBEsol elastic band in VASP, 3 runs (5 atoms): 321 to 1,855 s each on 32 vCPUs (AMD EPYC, Intel Xeon).", "PBEsol single point with carriers in VASP, 14 runs (5 atoms): 36 to 304 s each on 32 vCPUs (AMD EPYC, Intel Xeon).", "PBEsol single point with carriers and spin–orbit coupling in VASP, 8 runs (5 atoms): 193 to 1,210 s each on 32 vCPUs (AMD EPYC, Intel Xeon).", "LDA relaxation in VASP, 9 runs (5 atoms): 35 to 748 s each on 8 vCPUs (AMD EPYC, Intel Xeon).", "LDA elastic band in VASP, 3 runs (5 atoms): 258 to 1,836 s each on 32 vCPUs (AMD EPYC, Intel Xeon).", "LDA single point with carriers in VASP, 14 runs (5 atoms): 28 to 213 s each on 32 vCPUs (AMD EPYC)."]}